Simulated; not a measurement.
{"series": "Adsorption of the compounds MCl4 on bare α-Al₂O₃(1-102)", "what_changes": "the central atom M", "about": "These values are gathered from the members' own records, and the series may have further members that aren't given here. A pair of members is compared in the methods that have both. The methods disagree on it if two put it in opposite orders, each by more than any stated margin, and it's otherwise too close to tell if one is within that margin. Signs are counted likewise. A percentage is null where the mean size is within the margin. Agreement between methods doesn't show that they're right.", "quantities": [{"quantity": "adsorption energy, in eV", "methods_and_checks": ["Plane-wave PAW DFT, with one adsorbate in a periodic slab's cell. A learned potential proposed the poses, r²SCAN+rVV10 relaxed the best, and the other functionals took its lowest structure, which they relaxed again on metals and left as it was elsewhere, so another form may be lower in them. Each value is for the lowest structure found in which the adsorbate stays whole, counted from the clean slab and the free adsorbate, and is negative for binding. A member that reacted in every start, or in effect in its lowest structure, is missing. Reactions weren't searched for and no barrier was calculated, so a member with no remark on a lower product may be only metastable too. Members can also differ in their cell, as each one's coverage shows, and unlike surfaces in their slab's thickness and in how fully they're ended."], "members": [{"member": "SiCl4", "note": "0.8 per nm²; Si bonded to the surface's O at 1.66 Å, with 1 Al–O bond of the slab opened; its class is unchecked against measurements", "r²SCAN+rVV10": -1.97, "rev-vdW-DF2": -1.75, "RPBE-D3": -1.68, "HSE06-D3": -2.24, "ωB97M-V": -2.08}, {"member": "TiCl4", "note": "0.8 per nm²; Ti bonded to the surface's O at 1.93 Å; its class is unchecked against measurements", "r²SCAN+rVV10": -3.01, "rev-vdW-DF2": -2.63, "RPBE-D3": -2.56, "HSE06-D3": -3.34, "ωB97M-V": -3.1}, {"member": "ZrCl4", "note": "0.8 per nm²; Zr bonded to the surface's O at 2.11 Å; its class is unchecked against measurements", "r²SCAN+rVV10": -3.65, "rev-vdW-DF2": -3.21, "RPBE-D3": -3.05, "HSE06-D3": -4.0, "ωB97M-V": -3.83}, {"member": "HfCl4", "note": "0.8 per nm²; Hf bonded to the surface's O at 2.10 Å; its class is unchecked against measurements", "r²SCAN+rVV10": -3.63, "rev-vdW-DF2": -3.17, "RPBE-D3": -2.97, "HSE06-D3": -3.96, "ωB97M-V": -3.8}], "agreement": {"margin": 0.05, "all methods": {"on_each_member's_sign": {"agree": 4, "disagree": 0}, "on_each_pair's_order": {"agree": 5, "disagree": 0, "too_close_to_tell": 1}}, "rev-vdW-DF2 against r²SCAN+rVV10": {"on_each_member's_sign": {"agree": 4, "disagree": 0}, "on_each_pair's_order": {"agree": 5, "disagree": 0, "too_close_to_tell": 1}, "mean_difference": 0.375, "mean_absolute_difference_as_percent_of_the_mean_size": 12.2, "mean_absolute_difference_in_changes_between_members_as_percent_of_their_mean_size": 13.8}, "RPBE-D3 against r²SCAN+rVV10": {"on_each_member's_sign": {"agree": 4, "disagree": 0}, "on_each_pair's_order": {"agree": 5, "disagree": 0, "too_close_to_tell": 1}, "mean_difference": 0.5, "mean_absolute_difference_as_percent_of_the_mean_size": 16.3, "mean_absolute_difference_in_changes_between_members_as_percent_of_their_mean_size": 22.3}, "HSE06-D3 against r²SCAN+rVV10": {"on_each_member's_sign": {"agree": 4, "disagree": 0}, "on_each_pair's_order": {"agree": 5, "disagree": 0, "too_close_to_tell": 1}, "mean_difference": -0.32, "mean_absolute_difference_as_percent_of_the_mean_size": 10.4, "mean_absolute_difference_in_changes_between_members_as_percent_of_their_mean_size": 4.2}, "ωB97M-V against r²SCAN+rVV10": {"on_each_member's_sign": {"agree": 4, "disagree": 0}, "on_each_pair's_order": {"agree": 5, "disagree": 0, "too_close_to_tell": 1}, "mean_difference": -0.138, "mean_absolute_difference_as_percent_of_the_mean_size": 4.5, "mean_absolute_difference_in_changes_between_members_as_percent_of_their_mean_size": 5.8}}}]}